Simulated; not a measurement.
{"formula": "Ti2CBi", "space_group": "Pmmn", "property": "orbital make-up of the electronic states", "method": {"name": "r²SCAN+rVV10, with Löwdin's projections of the states", "program": "our DFT code", "known_error": "In our tests on 61 crystals, our DFT code and VASP agreed within 0.05 eV on a centre and 1 point on a share nine times in ten, but another choice of orbitals often changes a share by 10 to 60% of itself, and typically moves a centre by 0.1 eV, or by 0.3 for an early metal's d and 0.7 for a metal's p."}, "notes": ["Our DFT code projects the states on free atoms' orbitals, made orthogonal by Löwdin's method, and our own script averages over energy, so counts and shares are approximate.", "A shell's centre is the mean energy of the middle 80% of its filled states, over all its element's atoms, and its marks are the means around their 10% and 90% points. Its count includes its share of the bonds, so a formally empty shell has one too.", "Energies are from the Fermi level, and states are counted down to −17 eV. A shell may have gaps between its marks, so its centre is a mean and needn't be a level. Weight in a distant band can pull a mark far out, and the centre too.", "Densities of states are of both spins, and are converged to about 5%, except beside narrow peaks and in dips. Those at the Fermi level are averaged over about 0.1 eV, so beside a steep edge they take in its tail.", "The rest of the states lies in shells that aren't named, such as most elements' outer s, or in no orbital, as between the atoms. Most metals' empty p shells aren't projected on, so their neighbours' counts and shares take in part of that weight.", "These states are calculated without spin–orbit coupling, which would split Bi 6p."], "caution": "The crystal's structure or ground state is in some doubt; see the notes after the results.", "structure": {"origin_choice": 2, "cell": {"a": 3.12, "b": 4.242, "c": 10.633}, "sites": [["Ti", "2a", 0.25, 0.25, 0.0589], ["Ti", "2a", 0.25, 0.25, 0.7904], ["C", "2b", 0.25, 0.75, 0.0773], ["Bi", "2a", 0.25, 0.25, 0.353]], "relaxed_in": "r²SCAN+rVV10", "starting_structure": "a guess, made by putting other elements into another crystal's structure, and relaxing or resizing it with learned potentials"}, "values": {"filled_shells": {"Ti 3d": {"electrons_per_atom": 2.8, "centre_eV": -2.5, "lower_mark_eV": null, "upper_mark_eV": -0.5}, "C 2p": {"electrons_per_atom": 3.4, "centre_eV": -3.78, "lower_mark_eV": -5.2, "upper_mark_eV": -2.6}, "Bi 6s": {"electrons_per_atom": 1.8, "centre_eV": -11.07, "lower_mark_eV": -12.5, "upper_mark_eV": -6.4}, "Bi 6p": {"electrons_per_atom": 3.5, "centre_eV": -2.82, "lower_mark_eV": -5.6, "upper_mark_eV": -1.1}}, "states_at_the_fermi_level_per_eV_per_atom": 0.36, "mean_states_per_eV_per_atom_in_ranges_from_the_fermi_level": {"−1.5 to 0 eV": 0.45, "−0.3 to 0 eV": 0.33, "0 to 0.3 eV": 0.5, "0 to 1.5 eV": 0.79}, "shares_at_the_fermi_level_percent": {"Ti 3d": 75, "Bi 6p": 16, "C 2p": 3, "Bi 6s": 2, "the rest": 4}, "states_at_the_fermi_level_per_eV_per_atom_of_its_element": {"Ti 3d": 0.54, "C 2p": 0.047, "Bi 6s": 0.026, "Bi 6p": 0.23}}, "ground_state": {"method": "r²SCAN+rVV10", "program": "our DFT code", "energy_above_hull_meV_per_atom": 0, "magnetic_order": "none"}, "notes_on_the_results": {"notes": ["Part of Ti 3d lies far down, among the s bands, which pull its lower mark down to −6.8 eV, so that isn't given as a value.", "Within 1.5 eV of the Fermi level the density of states, per eV and atom and averaged over about 0.1 eV, is highest (1.17) at +0.85 eV. Within 1.5 eV of the Fermi level it is lowest (0.28) at −1.05 eV.", "The remaining notes are on the crystal's structure and ground state.", "The crystal's relaxation moved far from the starting structure.", "The crystal's relaxation began in space group P2_1/m with 8 atoms in the primitive cell, and ended within 0.03 Å of the higher symmetry of space group Pmmn."]}, "run_times": {"this_property": ["Our DFT code, r²SCAN+rVV10 single point with density of states (8 atoms, 396 k-points, 2,352-point k-mesh for the density of states): 25 s on 16 vCPUs (AMD EPYC)."]}}